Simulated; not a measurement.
{"property": "segregation of a dopant, solute or vacancy to a planar fault", "host": "ZnO", "host_structure": "wurtzite", "fault": "I1 stacking fault on (0 0 0 1)", "guest": "Na on a site of Zn, at a charge of −1", "series": ["Guests on sites of Zn at the I1 stacking fault on (0 0 0 1) in wurtzite ZnO"], "definition": "A segregation energy is that of the cell with the guest at a site, less that with it at the reference, 11.4 Å from the fault's middle. A negative one means that the fault binds the guest. The cell has a uniform background of opposite charge, and no free carriers. The record is for this charge alone, which needn't be the stable one. The fault is polar: in r²SCAN an electron's potential energy steps by −0.082 eV across it, as the height rises towards the cation face. So a negative guest lies 0.082 eV higher anywhere below the fault, until free carriers screen the step. Its energies are shifted to count from the crystal on the other side, with the repeated cell's own field taken out. Every method takes r²SCAN's step, so they agree more than they otherwise would.", "method": "r²SCAN, with plane waves and PAW, in a fixed periodic cell of 216 sites, in which the faults lie 23 Å apart and the guest 11.2 Å from its images. The learned potential PET-MAD, which knows no charge, relaxed 24 starts, with the guest or its neighbours pushed off each site. r²SCAN relaxed every atom, from each ideal site, shaken and without symmetry. The plane waves faded out smoothly about a cutoff of 540 eV, with Gaussian smearing of 0.01 eV, and energies are taken to zero width. The k-mesh was 2×2×1, shifted off Γ. The DFT code's search for lower electronic states ran on each final structure, and included magnetic ones. HSE06 and PBEsol repeated the main sites as single points on r²SCAN's structures, at 510 and 510 eV. The structures were scaled by 0.999 for PBEsol, which brings the pure host to that functional's own volume. There is no spin–orbit coupling, and no vibration or temperature. Neighbours are listed out to 2.40 Å, or to 1.22 times the nearest one's distance if that is more.", "known_errors": "No segregation energy has been checked against a measurement. Wider or longer cells moved ten guests' energies by 0.003 eV (3%) on average, and at most by 0.019. A search with about three times the starts, and harder shakes, changed one of 32 cases drawn at random by over 0.01 eV: an interstitial H, by 0.08. None of those guests had a lone pair.", "segregation_energy_on_the_site_nearest_the_fault's_middle_eV": {"r2SCAN": 0.045, "HSE06": 0.044, "PBEsol": 0.048}, "agreement": "The methods agree on the sign. They span 0.004, or 9% of their mean size.", "lowest_site_near_the_fault": {"height_ang": 4.23, "segregation_energy_eV": {"r2SCAN": 0.0, "HSE06": -0.006, "PBEsol": 0.003}}, "sites": [{"height_ang": -0.99, "segregation_energy_eV": {"r2SCAN": 0.045, "HSE06": 0.044, "PBEsol": 0.048}, "r2SCAN": {"without_the_guest": {"stacking": "cubic", "neighbours_ang": "3 O at 1.971, 1 O at 1.983", "bader_charge_e": 1.29}, "neighbours_ang": "3 O at 2.181, 1 O at 2.212", "move_off_the_site_ang": 0.01, "bader_charge_e": 0.86, "gap_on_a_mesh_that_misses_the_band_edges_eV": 1.69}}, {"height_ang": 1.62, "segregation_energy_eV": {"r2SCAN": 0.021, "HSE06": 0.013, "PBEsol": 0.023}, "r2SCAN": {"without_the_guest": {"stacking": "hexagonal", "neighbours_ang": "3 O at 1.971, 1 O at 1.978", "bader_charge_e": 1.28}, "neighbours_ang": "3 O at 2.177, 1 O at 2.200", "move_off_the_site_ang": 0.03, "bader_charge_e": 0.85, "gap_on_a_mesh_that_misses_the_band_edges_eV": 1.73}}, {"height_ang": -3.6, "segregation_energy_eV": {"r2SCAN": 0.097}, "r2SCAN": {"without_the_guest": {"stacking": "hexagonal", "neighbours_ang": "3 O at 1.971, 1 O at 1.978", "bader_charge_e": 1.29}, "neighbours_ang": "3 O at 2.176, 1 O at 2.198", "move_off_the_site_ang": 0.01, "bader_charge_e": 0.86, "gap_on_a_mesh_that_misses_the_band_edges_eV": 1.66}}, {"height_ang": 4.23, "segregation_energy_eV": {"r2SCAN": 0.0, "HSE06": -0.006, "PBEsol": 0.003}, "r2SCAN": {"without_the_guest": {"stacking": "hexagonal", "neighbours_ang": "3 O at 1.971, 1 O at 1.978", "bader_charge_e": 1.29}, "neighbours_ang": "3 O at 2.178, 1 O at 2.206", "move_off_the_site_ang": 0.01, "bader_charge_e": 0.86, "gap_on_a_mesh_that_misses_the_band_edges_eV": 1.73}}, {"height_ang": 9.44, "segregation_energy_eV": {"r2SCAN": 0.0}, "r2SCAN": {"without_the_guest": {"stacking": "hexagonal", "neighbours_ang": "3 O at 1.971, 1 O at 1.978", "bader_charge_e": 1.29}, "neighbours_ang": "3 O at 2.177, 1 O at 2.205", "move_off_the_site_ang": 0.01, "bader_charge_e": 0.86, "gap_on_a_mesh_that_misses_the_band_edges_eV": 1.69}}, {"height_ang": -11.42, "role": "the reference", "stands_at_eV": 0.082, "r2SCAN": {"without_the_guest": {"stacking": "hexagonal", "neighbours_ang": "3 O at 1.971, 1 O at 1.978", "bader_charge_e": 1.29}, "neighbours_ang": "3 O at 2.178, 1 O at 2.205", "move_off_the_site_ang": 0.01, "bader_charge_e": 0.86, "gap_on_a_mesh_that_misses_the_band_edges_eV": 1.67}}], "clean_fault_r2SCAN": {"energy_mJ_per_m2": 34.0, "expansion_along_the_normal_ang": 0.012, "volume_for_each_site_ang3": 11.82}, "perfect_crystal_r2SCAN": {"space_group": "P6_3mc (186)", "unstrained_cell_to_which_the_indices_refer": {"a_ang": 3.236, "b_ang": 3.236, "c_ang": 5.212, "alpha": 90.0, "beta": 90.0, "gamma": 120.0}, "bulk_modulus_at_fixed_shape_and_sites_GPa": 150, "unstrained_gap_eV": 1.26}, "structures_r2SCAN": {"about": "The atoms are those nearest the guest, in Å from it, with z along the fault's normal.", "cell_ang": [[9.707, -5.604, 0.0], [0.0, 11.208, 0.0], [-1.618, 0.934, 23.465]], "at_a_height_of_-0.99_ang": ["Na 0.000 0.000 0.000", "O 1.789 -1.033 -0.700", "O -1.789 -1.033 -0.701", "O 0.000 2.065 -0.701", "O -0.001 0.000 2.212", "Zn 1.629 -0.941 -2.610", "Zn -1.630 -0.941 -2.610", "Zn 0.000 1.882 -2.610", "Zn 1.622 0.937 2.621", "Zn 0.000 -1.873 2.621", "Zn -1.623 0.937 2.621", "O 0.000 0.000 -3.243", "Zn 1.620 2.816 -0.013", "Zn 3.249 -0.005 -0.012", "Zn -1.629 -2.811 -0.012", "Zn 1.629 -2.811 -0.012", "Zn -3.249 -0.005 -0.012", "Zn -1.620 2.816 -0.012"], "at_the_reference": ["Na 0.000 0.000 0.000", "O -1.786 -1.031 -0.699", "O 1.786 -1.031 -0.699", "O 0.000 2.063 -0.699", "O 0.000 0.000 2.205", "Zn -1.623 -0.937 2.610", "Zn 1.623 -0.937 2.610", "Zn 0.000 1.873 2.610", "Zn 1.629 -0.941 -2.607", "Zn 0.000 1.881 -2.608", "Zn -1.629 -0.941 -2.608", "O 0.000 0.000 -3.243", "Zn -3.248 -0.010 -0.010", "Zn -1.615 2.818 -0.010", "Zn 1.616 2.818 -0.010", "Zn 3.249 -0.010 -0.010", "Zn -1.633 -2.808 -0.010", "Zn 1.633 -2.809 -0.010"]}, "run_times": ["r²SCAN relaxation of the perfect crystal, in the DFT code (4 atoms): 13 s on 8 vCPUs (AMD EPYC).", "r²SCAN relaxation of a fault, with single points of it and of the perfect crystal, in the DFT code, 2 runs (18 to 38 atoms): 54 to 110 s each on 16 vCPUs (AMD EPYC).", "a search of a guest's sites and forms on the learned potential PET-MAD (216 atoms): 68 s on 16 vCPUs (Intel Xeon).", "r²SCAN runs of the wide cell without a guest, in the DFT code, 2 runs (216 atoms): 31 to 176 s each on 16 vCPUs (AMD EPYC, Intel Xeon).", "r²SCAN relaxation and single point of a guest at one site, in the DFT code, 6 runs (216 atoms): 287 to 749 s each on 16 vCPUs (AMD EPYC, Intel Xeon).", "HSE06 single points on r²SCAN's structures, in the DFT code (216 atoms): 95 s on one H100.", "PBEsol search for the perfect crystal's volume, in the DFT code (4 atoms): 4 s on 8 vCPUs (AMD EPYC).", "PBEsol single points on r²SCAN's structures, in the DFT code, 4 runs (216 atoms): 265 to 395 s each on 16 vCPUs (AMD EPYC 9755, Intel Xeon 6975P-C, Intel Xeon Platinum 8488C)."]}